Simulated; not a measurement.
{"property": "how strain changes a point defect's energies", "host": "polar orthorhombic HfO2", "formula": "HfO2", "defect": "F on a site of O paired with Sc on a site of Hf", "symbol": "F_O–Sc_Hf", "method": "Plane-wave PAW DFT, in a supercell of 144 sites with one k-point away from Γ, Gaussian smearing of 0.01 eV and no symmetry, at 0 K and without vibrations, dispersion or spin–orbit coupling. Each charge starts from its own lowest site, structure and spin, which a search of many sites, rebonded shapes and random moves had found in r²SCAN and HSE06, without strain and with an older build. HSE06 relaxed the atoms to 0.005 eV/Å without strain, and to 0.01 at each strain of the series. DD-r²SCAN and r²SCAN each moved the atoms again, without strain. Each method has its own lattice and elastic constants, and its cutoff's middle is 510 eV in HSE06, 570 eV in DD-r²SCAN and 570 eV in r²SCAN. DD-r²SCAN is a dielectric-dependent global hybrid on r²SCAN, whose 21.2% of exact exchange is the inverse of r²SCAN's optical permittivity. Each relaxed cell was searched for lower electronic states. A strained one starts from the unstrained structure and magnetic order, so another form may come lower under strain. Dipoles come from the stress less the perfect supercell's, averaged over the defect's own symmetry. Charged formation energies have Kumagai and Oba's correction, with r²SCAN's static permittivity and its slope in the strain. Their dipoles take the band edge's own slope, in place of the program's estimated offset.", "known_error": "Against measurements, and as a share of their mean size, HSE06 missed the volumes of 12 dopants in Si, Ge, GaAs and diamond by 20% on average, the pressure shifts of 16 levels in Si, Ge, GaAs and InP by 19%, and the traceless dipoles of 6 defects in Si and diamond by 26%, with every clear sign right. Most of those levels' shifts are largely the band's own. No other host was checked, and so no oxide or nitride.", "definitions": "Strain and stress are positive in tension. The conventional cell's a lies along x and its b in the plane of x and y, and tensors are listed as xx, yy, zz, yz, xz and xy. The elastic dipole is minus the formation energy's slope in the strain, with the atoms' chemical potentials fixed. The relaxation volume is that energy's slope in the pressure, where 1 Å³ is 6.24 meV/GPa. It's the crystal's change of volume at a fixed number of sites. An atom's listed neighbours are only its nearest, and may leave out bonds that are over about a tenth longer. A charged defect's values depend on where its electrons go, and have the Fermi level tied to the valence band's top unless they name the conduction band. Where a strain splits either edge, dipoles and slopes take its mean, while the series takes the highest valence state and the lowest conduction one. Under biaxial strain the crystal is a film on the named plane with a free face, and under uniaxial stress a bar along the named direction with free sides, both by linear elasticity. The values hold only for the printed form and its copies under the host's symmetry. Any form on an unlike site or along an unlike bond wasn't strained, though it can lie close in energy and have slopes of the other sign.", "notes": ["By the search it can also take the charge +1, at which it wasn't strained."], "host_crystal": {"space_group": "Pca2_1", "a_b_c_Å": {"HSE06": [5.245, 5.034, 5.061], "DD-r²SCAN": [5.226, 5.017, 5.043], "r²SCAN": [5.246, 5.03, 5.059]}, "volume_per_atom_Å3": {"HSE06": 11.14, "DD-r²SCAN": 11.02, "r²SCAN": 11.12}, "bulk_modulus_GPa": {"HSE06": 222, "DD-r²SCAN": 235, "r²SCAN": 223}, "elastic_constants_in_HSE06_GPa": {"C11": 384, "C12": 146, "C13": 108, "C22": 425, "C23": 134, "C33": 416, "C44": 100, "C55": 93, "C66": 137}, "band_gap_eV": {"HSE06": 6.09, "DD-r²SCAN": 6.9, "r²SCAN": 4.94}, "gap_under_pressure_meV_per_GPa": {"HSE06": 8.8, "DD-r²SCAN": 11.3, "r²SCAN": 11.1}, "dipole_to_add_per_unit_charge_for_the_conduction_band_in_HSE06_eV": [-0.1, 2.9, 3.4, 0.0, 0.0, 0.0]}, "states": [{"charge": 0, "net_spin_μB": 0, "structure_in_HSE06": {"point_group_within_0.1_Å": "1", "in_words": "One F has 1 Sc at 2.15 Å, 2 Hf at 2.25 to 2.27 Å and 1 O at 2.48 Å, and lies on a site of O, which in the perfect crystal has 3 neighbours at a mean 2.10 Å. One Sc has 5 O at 2.10 to 2.15 Å, 1 F at 2.15 Å and 1 O at 2.31 Å, and lies 0.15 Å from a site of Hf, which in the perfect crystal has 7 neighbours at a mean 2.15 Å.", "nearest_atoms_Å": ["F -0.46 0.89 -0.38", "Sc 0.47 -0.88 0.40", "O -1.00 -1.78 1.60", "O 1.64 -2.16 1.61", "O 1.49 -2.19 -0.94", "O 0.94 0.23 2.17", "O 2.12 0.23 -0.41", "Hf 0.08 1.97 -2.29", "Hf -2.31 1.95 0.37", "O -1.19 -1.77 -0.96", "O -1.20 3.19 -0.94"]}, "Bader_charges_and_volumes_in_HSE06": "F -0.83 e and 11.4 Å³; Sc +2.19 e and 8.2 Å³; the perfect host's Hf +2.78 e and 9.7 Å³; the perfect host's O -1.39 e and 11.9 Å³", "elastic_dipole_eV": {"HSE06": [0.0, 0.2, 1.5, -1.3, -0.3, -1.6], "DD-r²SCAN": [-0.2, 0.1, 1.4, -1.3, -0.3, -1.7], "r²SCAN": [-0.1, 0.2, 1.5, -1.3, -0.3, -1.6]}, "relaxation_volume_Å3": {"HSE06": 0.4, "DD-r²SCAN": 0.3, "r²SCAN": 0.4}, "slopes_of_the_formation_energy": {"meV_per_%_of_biaxial_strain": {"(0 0 1)": {"HSE06": 6, "DD-r²SCAN": 10, "r²SCAN": 8}}, "meV_per_%_of_strain_under_uniaxial_stress": {"[1 0 0]": {"HSE06": 3, "DD-r²SCAN": 4, "r²SCAN": 4}}}}, {"charge": -2, "net_spin_μB": 0, "structure_in_HSE06": {"point_group_within_0.1_Å": "1", "in_words": "One Sc has 5 O at 2.11 to 2.15 Å, 1 F at 2.12 Å and 1 O at 2.32 Å, and lies on a site of Hf, which in the perfect crystal has 7 neighbours at a mean 2.15 Å. One F has 1 Sc at 2.12 Å, 2 Hf at 2.23 to 2.37 Å and 1 O at 2.50 Å, and lies on a site of O, which in the perfect crystal has 3 neighbours at a mean 2.10 Å. The host's other largest moves are O by 0.67 Å.", "nearest_atoms_Å": ["Sc 0.46 -0.89 0.35", "F -0.47 0.88 -0.37", "O -1.01 -1.78 1.57", "O 1.63 -2.17 1.54", "O 1.47 -2.19 -1.00", "O 2.15 0.19 -0.39", "O 0.93 0.21 2.14", "Hf -2.31 1.94 0.32", "O -1.21 -1.80 -0.99", "Hf 0.04 1.94 -2.42", "O -1.20 3.19 -0.97", "O -0.79 0.56 -5.99"]}, "Bader_charges_and_volumes_in_HSE06": "Sc +2.19 e and 8.2 Å³; F -0.83 e and 11.5 Å³", "elastic_dipole_eV": {"HSE06": [0.8, 6.9, 14.4, -5.7, -1.3, -1.4], "DD-r²SCAN": [0.7, 7.0, 14.9, -6.3, -1.7, -1.2], "r²SCAN": [0.7, 7.0, 14.4, -5.6, -1.5, -1.4]}, "relaxation_volume_Å3": {"HSE06": 5.2, "DD-r²SCAN": 5.2, "r²SCAN": 5.3}, "relaxation_volume_with_the_Fermi_level_at_the_conduction_band_Å3": {"HSE06": 2.4, "DD-r²SCAN": 1.6, "r²SCAN": 1.7}, "slopes_of_the_formation_energy": {"meV_per_%_of_biaxial_strain": {"(0 0 1)": {"HSE06": 6, "DD-r²SCAN": 12, "r²SCAN": 9}}, "meV_per_%_of_strain_under_uniaxial_stress": {"[1 0 0]": {"HSE06": 36, "DD-r²SCAN": 41, "r²SCAN": 39}}}}], "levels": [{"transition": "(0/-2)", "above_the_valence_band_eV": {"HSE06": 5.65, "DD-r²SCAN": 6.16, "r²SCAN": 4.83}, "growth_of_its_distance_from_the_valence_band_meV_per_GPa": {"HSE06": 15, "DD-r²SCAN": 15, "r²SCAN": 15}, "growth_of_its_distance_from_the_conduction_band_meV_per_GPa": {"HSE06": -6, "DD-r²SCAN": -4, "r²SCAN": -4}}], "agreement_of_the_methods": "Each of the defect's volumes and slopes has 3 methods. Of the 7 that aren't close to zero, they agree on every sign, and their range is a median 32% of the largest size. They agree on the order of the charges' volumes.", "series_in_HSE06": {"hydrostatic_pressure": {"volume_change_%": [-1.5, 0.0, 1.5], "pressure_GPa": [3.48, 0.0, -3.15], "band_gap_eV": [6.121, 6.085, 6.062], "charge_0": {"change_in_formation_energy_meV": [7, 0, -11], "mean_distance_from_F_to_its_1_nearest_Sc_Å": [2.136, 2.147, 2.159], "mean_distance_from_Sc_to_its_6_nearest_O_Å": [2.147, 2.16, 2.174]}, "charge_-2": {"change_in_formation_energy_meV": [105, 0, -108], "mean_distance_from_Sc_to_its_6_nearest_O_Å": [2.149, 2.162, 2.176], "mean_distance_from_F_to_its_1_nearest_Sc_Å": [2.106, 2.116, 2.125]}, "(0/-2)_above_the_valence_band_eV": [5.699, 5.65, 5.602]}, "biaxial_strain_on_(0 0 1)": {"strain_%": [-2.0, -1.0, 0.0, 1.0, 2.0], "stress_GPa": [-10.51, -5.04, 0.0, 4.52, 8.34], "volume_change_per_unit_strain": 1.42, "band_gap_eV": [6.093, 6.098, 6.085, 6.081, 6.102], "rise_of_the_valence_top_beyond_its_mean_slope_meV": [17, -2, 0, -3, -18], "charge_0": {"change_in_formation_energy_meV": [-31, -11, 0, 2, -4], "mean_distance_from_F_to_its_1_nearest_Sc_Å": [2.112, 2.13, 2.147, 2.164, 2.181], "mean_distance_from_Sc_to_its_6_nearest_O_Å": [2.138, 2.149, 2.16, 2.173, 2.186]}, "charge_-2": {"change_in_formation_energy_meV": [-134, -26, 0, -8, -41], "mean_distance_from_Sc_to_its_6_nearest_O_Å": [2.14, 2.151, 2.162, 2.176, 2.192], "mean_distance_from_F_to_its_1_nearest_Sc_Å": [2.086, 2.101, 2.116, 2.13, 2.142]}, "(0/-2)_above_the_valence_band_eV": [5.599, 5.643, 5.65, 5.645, 5.631]}, "uniaxial_stress_along_[1 0 0]": {"strain_%": [-1.0, 0.0, 1.0], "stress_GPa": [-3.36, 0.0, 3.11], "volume_change_per_unit_strain": 0.54, "band_gap_eV": [6.071, 6.085, 6.102], "charge_0": {"change_in_formation_energy_meV": [-4, 0, 2], "mean_distance_from_F_to_its_1_nearest_Sc_Å": [2.15, 2.147, 2.145], "mean_distance_from_Sc_to_its_6_nearest_O_Å": [2.154, 2.16, 2.167]}, "charge_-2": {"change_in_formation_energy_meV": [-43, 0, 28], "mean_distance_from_Sc_to_its_6_nearest_O_Å": [2.156, 2.162, 2.169], "mean_distance_from_F_to_its_1_nearest_Sc_Å": [2.118, 2.116, 2.114]}, "(0/-2)_above_the_valence_band_eV": [5.631, 5.65, 5.663]}}, "run_times": ["HSE06 relaxation and search for lower states of the perfect supercell, in the DFT code (144 atoms): 43 s on one H200.", "HSE06 relaxation and search for lower states, in the DFT code, 2 runs (144 atoms): 44 to 59 s each on one H100.", "HSE06 relaxations and searches for lower states under strain of the perfect supercell, in the DFT code, 3 runs (144 atoms): 71 to 142 s each on one H200.", "HSE06 relaxations and searches for lower states under strain, in the DFT code, 2 runs (144 atoms): 275 to 328 s each on one H100.", "DD-r²SCAN relaxation and search for lower states of the perfect supercell, in the DFT code (144 atoms): 57 s on one H100.", "DD-r²SCAN relaxation and search for lower states, in the DFT code, 2 runs (144 atoms): 53 to 69 s each on one H100.", "r²SCAN relaxation and search for lower states of the perfect supercell, in the DFT code (144 atoms): 171 s on 16 vCPUs (AMD EPYC).", "r²SCAN relaxation and search for lower states, in the DFT code, 2 runs (144 atoms): 263 to 475 s each on 16 vCPUs (AMD EPYC 9755)."]}